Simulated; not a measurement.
{"film": "amorphous InGaZnO₄ (cooled at 3 K/ps)", "defect": "a doubly ionised oxygen vacancy", "series": "Oxygen vacancies in whole cells of amorphous In–Ga–Zn oxides, from film to film", "method": "Plane-wave PAW DFT in our DFT code, at the one k-point (¼, ¼, ¼) and at the film's own fixed lattice. r²SCAN found the structures, with the middle of a smooth cutoff at 330 eV in the searches and then at 540 eV. HSE06, DD-PBE0 and HISS are single points at those structures, at 510 eV. DD-PBE0 has 1/ε∞ = 0.275 of exact exchange, by the film's calculated ε∞, and HISS is a double range-separated hybrid. An even number of electrons was relaxed without spin, and then tested for a lower magnetic state in r²SCAN, but not in the hybrids. \"HSE06, relaxed\" has each structure converged again in HSE06. The search alone was at the k-point (½, ½, ½). A site is named by the metals about its O in the perfect film. A vacancy's site is the O's place that is left over when all O are matched to those by the least movement. The vacancy was relaxed at every O, and again with each near O halfway into it. Further starts came from a learned potential, which relaxed nine hard shakes at every O, and annealed the 16 lowest sites for 16 ps at up to 900 K. The neutral vacancy was relaxed at every O and about the lowest ionised forms, with metals drawn together, but had no anneal of its own, which may raise the level. A neutral form counts only if it keeps its electrons, though one that gives them to the conduction band may lie lower. A minimum or a hop wasn't kept if its atoms that move over 0.5 Å (16 or more, for a neutral form) form a chain across the cell, and so join their own images. A glass can relax for good when it's disturbed. So at low or limiting minima the defect was undone and the film relaxed, and any gain of over 0.05 eV was added back there, and at each minimum that is nearer to that film than to the first. That test can miss a gain, so a low site may still owe some of its depth to one. It can also find a gain that a form hadn't taken, which puts that form too high. A vacancy's O was put back in its own place and in other holes, 24 of them for the lowest sites. Hops between those minima were then tried in rounds, the likeliest to carry the flow first, by nudged elastic bands, and each saddle was converged and relaxed down both sides. It gets the lesser of their gains, and lies no lower than either. A converged elastic band also joins its own ends, at its top, and a low one that failed to was run longer, with twice the images. A band can step over a narrow saddle or a gain, or pass through a minimum or a hop that spans the cell, and so may join its ends too low. A minimum's chain across the cell was counted from the first film. But once the search had ended, up to two refused minima of charge +2 were tested further, if they lay over 0.05 eV under the lowest and had no chain as counted from a film that had relaxed for good. Each was kept if it stayed that low after more tests for a gain, and also after allowing for its change against plain vacancies in a cell four times as large. A gain that those tests found was also added back at any kept minimum that is nearer to its film than to every earlier one. The long-range barrier is the top of the lowest way that was found from a site to its own periodic image, over the cell's lowest site, without the zero-point energy. The diffusivity D is that of one defect in equilibrium on the whole periodic network, as the mean of three axes. The search aims at the lowest way in any direction, so D is often that of one channel, which repeats from cell to cell. Rates are from harmonic transition-state theory with quantum modes and no thermal expansion, times Skodje and Truhlar's tunnelling factor for a parabolic barrier. A prefactor is one saddle's rate divided by exp(−barrier/kT), so it includes the zero-point energy, which the barrier leaves out. Every method's rate has r²SCAN's prefactor, in which any other mode within 15 cm⁻¹ of zero counts as 15. The modes are the whole cell's, at the search's settings. A site's share of the time includes its vibrations' free energy, and a rate from the lowest site counts only for that site's share. Only the sites and saddles that matter most were converged at 540 eV, and have their own hybrids and modes. The rest keep the search's energies, moved as those moved on average, though a hybrid can reorder them by a few tenths of an eV. A linear fit of ours, of the hybrids' energies to interatomic distances, then picked any further minima of charge +2 that a hybrid might put under the lowest, and up to three of those were converged too. One was passed over if it lay in another relaxed film, or if its own or a neighbour's undoing showed a gain in r²SCAN, or by that fit one of over half its depth in a hybrid. No value is the fit's. It also picked saddles to converge, where their assumed heights made a hybrid's way across seem too low or too high. A step's free energy is never taken as lower than that of either end. Where unconverged minima more than halved D in that way, the weightiest were converged too. A missed hop would make D too low, and a missed deeper site too high. A real film also has rarer and deeper sites than one cell, and other defects that trap, so fewer defects should move more slowly there. A formation energy has the Fermi level at the same method's conduction edge, with the atoms at rest, counts O from ½O₂ and H from ½H₂, and has Kumagai and Oba's correction for a charge's images, as the mean over the cell's converged structures at that charge. The level is the Fermi level at which the lowest forms that were found at the two charges tie, wherever they lie in the cell. It's counted from that edge, so one in the gap is negative. D is the vacancy's, as the net flow of O that it carries, and not a tracer's. D at the edge is for the Fermi level at the conduction edge, if the ionised vacancy freely becomes the cell's lowest neutral one, which is assumed not to move. That one's hops would raise it, and a lower neutral form would lower it. It leaves out the charge +1, and the change in vibrations between those two. In, Ga and Zn count as bonded to O within 2.65, 2.35 and 2.5 Å, and to H within 2.45, 2.2 and 2.25. A bond to O is broken or made if it passes that by 0.15 Å on both sides.", "film's_making": "The film is modelled by 8 cubic, periodic and stoichiometric cells of 168 atoms, with no surface and no hydrogen of their own. A learned potential cooled each from a melt, at 3 K/ps from 1,900 to 700 K, at no pressure. r²SCAN relaxed the cells to zero pressure, though a cube keeps a shear stress of about 1 GPa, and aged them: it put a vacancy (neutral, and +2) or a proton at each O, or a hydride beside each metal atom, relaxed, undid that and relaxed again, and kept any form that was over 0.04 eV lower with no O–O or metal–metal bond. A wider search can still find lower ones. A sputtered or ALD film isn't made so, and its structure may differ.", "known_errors": "An ionised vacancy's change fills much of so small a cell, so one cell's figures are rough. In six cells of different compositions, r²SCAN's search went on with more starts at every O, about 65% more hops and a longer anneal at 1,000 K. That found a lower way across in three, by 0.10 to 0.32 eV, and moved the barrier by 0.13 eV (root mean square; 9%) and D at 300 °C by 0.9 of a decade. In 12 cells the lowest site and the two weightiest saddles were converged again in a cell eight times as large, in r²SCAN at the lower cutoff and with no new search. The heights of 19 saddles moved by 0.27 eV (root mean square; 19% of the mean barrier), and by up to 0.8, while 5 didn't converge. None of those cells was of lowered density. A minimum that is nearer to several relaxed films than to the first takes the greatest of their gains, which may be too much. At the search's own sites every method takes r²SCAN's gain, which the lowest has in about a third of the cells. Some of a site's depth in a hybrid may be a gain of the film's that r²SCAN lacks. The remaining tests were of single hops in such films. At the full cutoff and with opposite finite differences, 12 hops' r²SCAN prefactors moved by 0.08 of a decade (root mean square; 20%), but the harmonic approximation itself wasn't tested. At the same structures, 31 r²SCAN barriers differed in VASP by 0.05 eV (root mean square; 6%). Against the RPA at the same structures, 36 barriers of defects with H were on average 12% lower in r²SCAN, and 7 to 8% in HSE06 and DD-PBE0, while HISS's scattered by 12%. For 24 of bare vacancies, the root mean square difference was 5% in HSE06 and DD-PBE0, 10% in r²SCAN and 14% in HISS.", "lab_check": "We found no measured barrier or rate that is known to be this defect's, so these values are unchecked. Models of films' anneals and transistors' drift that were built on like calculations have missed their tests against measurements.", "cell": {"name": "cell 6", "atoms": "In24 Ga24 Zn24 O96", "side_Å": 12.9, "film's_density_g/cm³": 5.88, "defects_per_cm³": "5e+20"}, "search": "725 relaxations and 630 tried hops gave 483 minima and 255 saddles that were kept. Of those, 4 sites and 8 tops were converged at 540 eV and kept, which in r²SCAN at 300 °C have 99% of the defect's time and 63% of the resistance. The main ones are given.", "lowest_sites": [{"site": "O 146 (In2Ga)", "film's_change": {"furthest_move": "Zn by 1.50 Å", "move_over_0.5_Å": "2 Zn, 6 O and 3 In", "bonds_broken": "4 In–O, 2 Ga–O and 5 Zn–O", "bonds_made": "2 In–O, 2 Ga–O and 3 Zn–O"}, "over_the_lowest_eV": {"r²SCAN": 0.0, "HSE06": 0.0, "DD-PBE0": 0.0, "HISS": 0.0, "HSE06, relaxed": 0.0}, "share_of_the_defect's_time_in_r²SCAN": {"100 °C": "94%", "400 °C": "67%"}}, {"site": "O 146 (In2Ga)", "film's_change": {"furthest_move": "O by 1.40 Å", "move_over_0.5_Å": "7 O and 2 Zn", "bonds_broken": "2 In–O, 2 Ga–O and 3 Zn–O", "bonds_made": "2 In–O, 2 Ga–O and 3 Zn–O"}, "over_the_lowest_eV": {"r²SCAN": 0.16, "HSE06": 0.25, "DD-PBE0": 0.27, "HISS": 0.37, "HSE06, relaxed": 0.24}, "share_of_the_defect's_time_in_r²SCAN": {"100 °C": "5%", "400 °C": "28%"}}], "lowest_way_across_in_r²SCAN": {"steps": 23, "sites": "O 143 (In3Zn), O 159 (GaZn2), O 145 (In3Zn), O 123 (In2Ga), O 121 (InGa2), O 95 (In2GaZn), O 143 (In3Zn)"}, "limiting_steps": [{"step": "the film rearranges about the defect", "top": "a saddle", "sites": ["In3Zn"], "O_moves_Å": 1.42, "film's_change": {"furthest_move": "O by 1.42 Å", "move_over_0.5_Å": "2 O", "bonds_broken": "2 In–O and 1 Zn–O", "bonds_made": "2 In–O and 1 Zn–O"}, "moving_O's_metals": "Ga at 1.92 Å (5 O), In at 2.01 Å (5 O), In at 2.11 Å (6 O)", "atoms_within_3.5_Å_of_the_moving_O_xyz": "O 0.00 0.00 0.00; Ga 0.76 -0.07 -1.76; In -1.26 -1.56 0.19; In 1.41 1.18 1.04; O 2.12 1.01 -0.99; O -0.55 -1.67 -2.12; O 0.21 2.88 0.26; O -0.31 1.16 -2.71; In -1.17 2.39 -1.34; O 2.34 -0.29 2.17; O -1.33 -1.88 2.26; O -3.05 -1.28 -0.78", "imaginary_wavenumber_cm⁻¹": 54, "over_the_lowest_site_eV": {"r²SCAN": 1.41, "HSE06": 1.5, "DD-PBE0": 1.54, "HISS": 1.74, "HSE06, relaxed": 1.49}, "prefactor_from_r²SCAN's_lowest_site_THz": {"100 °C": 62.0, "200 °C": 55.0, "300 °C": 52.0, "400 °C": 50.0}, "share_of_the_network's_resistance_in_r²SCAN": {"100 °C": "74%", "400 °C": "42%"}, "sets_the_barrier_in": ["HSE06", "DD-PBE0", "HSE06, relaxed"]}, {"step": "the film rearranges about the defect", "top": "a saddle", "sites": ["In3Zn"], "O_moves_Å": 0.9, "film's_change": {"furthest_move": "O by 0.90 Å", "move_over_0.5_Å": "2 O and 1 Zn", "bonds_broken": "1 Zn–O", "bonds_made": "1 In–O and 1 Ga–O"}, "moving_O's_metals": "In at 2.08 Å (5 O), In at 2.11 Å (5 O), In at 2.46 Å (6 O), Zn at 2.47 Å (4 O)", "atoms_within_3.5_Å_of_the_moving_O_xyz": "O 0.00 0.00 0.00; In 1.78 0.77 0.74; In -0.02 -2.09 0.25; In -0.88 -0.18 -2.29; Zn -1.53 0.25 1.93; O -1.64 -1.62 1.52; O -1.50 -2.09 -1.33; O 0.16 1.63 -2.53; O -2.79 0.27 -1.30; O 1.67 -2.38 -1.13; O 2.29 2.24 -0.68; O 3.04 -0.80 1.12; O 1.42 1.04 2.85", "imaginary_wavenumber_cm⁻¹": 88, "over_the_lowest_site_eV": {"r²SCAN": 1.37, "HSE06": 1.51, "DD-PBE0": 1.54, "HISS": 1.73, "HSE06, relaxed": 1.5}, "prefactor_from_r²SCAN's_lowest_site_THz": {"100 °C": 1.8, "200 °C": 1.7, "300 °C": 1.6, "400 °C": 1.5}, "share_of_the_network's_resistance_in_r²SCAN": {"100 °C": "5%", "400 °C": "2%"}, "sets_the_barrier_in": ["r²SCAN", "HISS"]}, {"step": "the film rearranges about the defect", "top": "a saddle", "sites": ["In2Ga"], "O_moves_Å": 0.84, "film's_change": {"furthest_move": "O by 0.84 Å", "move_over_0.5_Å": "2 O and 1 Ga", "bonds_broken": "1 Ga–O and 2 Zn–O", "bonds_made": "1 Ga–O and 1 Zn–O"}, "moving_O's_metals": "Ga at 1.83 Å (4 O), Zn at 1.91 Å (4 O), Zn at 2.07 Å (4 O)", "atoms_within_3.5_Å_of_the_moving_O_xyz": "O 0.00 0.00 0.00; Ga -1.26 -1.15 -0.68; Zn 1.86 0.35 0.24; Zn -1.15 0.04 1.72; Ga 0.51 1.57 -1.96; O -2.69 0.05 -0.36; O 1.17 2.43 -0.35; O -1.05 -2.50 0.73; O -0.90 1.88 2.05; Ga -0.72 2.84 0.41; O -1.10 2.36 -1.48; O 1.78 0.36 -2.42; O -1.09 -1.71 -2.41; O 2.30 0.51 2.13; O -0.37 -1.03 3.18; Ga 0.63 -3.37 0.61", "imaginary_wavenumber_cm⁻¹": 73, "over_the_lowest_site_eV": {"r²SCAN": 1.25, "HSE06": 1.44, "DD-PBE0": 1.48, "HISS": 1.76, "HSE06, relaxed": 1.44}, "prefactor_from_r²SCAN's_lowest_site_THz": {"100 °C": 64.0, "200 °C": 50.0, "300 °C": 44.0, "400 °C": 41.0}, "share_of_the_network's_resistance_in_r²SCAN": {"100 °C": "1%", "400 °C": "4%"}}], "long-range_barrier_eV": {"r²SCAN": 1.37, "HSE06": 1.5, "DD-PBE0": 1.54, "HISS": 1.73, "HSE06, relaxed": 1.49}, "its_range_across_methods": {"eV": 0.36, "percent_of_their_mean": 23}, "that_barrier_plus_the_lowest_site's_formation_energy_eV": {"r²SCAN": 3.36, "HSE06": 3.64, "DD-PBE0": 4.5, "HISS": 4.75, "HSE06, relaxed": 3.7}, "plainly_relaxed_vacancies_over_the_lowest_site_in_r²SCAN_eV": {"least": 0.24, "median": 1.56}, "level_(+2/0)_between_the_lowest_forms,_from_the_conduction_edge_eV": {"r²SCAN": 0.44, "HSE06": 0.28, "DD-PBE0": -0.1, "HISS": -0.08, "HSE06, relaxed": 0.25}, "diffusivity": {"100 °C": {"log10_of_D_in_cm²/s": {"r²SCAN": -19.4, "HSE06": -20.8, "DD-PBE0": -21.3, "HISS": -24.0, "HSE06, relaxed": -20.7}, "range_in_decades": 4.6, "log10_of_D_at_the_edge": {"r²SCAN": -19.4, "HSE06": -20.8, "DD-PBE0": -24.1, "HISS": -26.2, "HSE06, relaxed": -20.7}}, "200 °C": {"log10_of_D_in_cm²/s": {"r²SCAN": -15.6, "HSE06": -16.7, "DD-PBE0": -17.1, "HISS": -19.3, "HSE06, relaxed": -16.6}, "range_in_decades": 3.7, "log10_of_D_at_the_edge": {"r²SCAN": -15.6, "HSE06": -16.7, "DD-PBE0": -19.3, "HISS": -21.0, "HSE06, relaxed": -16.6}}, "300 °C": {"log10_of_D_in_cm²/s": {"r²SCAN": -13.1, "HSE06": -14.0, "DD-PBE0": -14.3, "HSE06, relaxed": -14.0}, "range_in_decades": 3.1, "log10_of_D_at_the_edge": {"r²SCAN": -13.1, "HSE06": -14.0, "HSE06, relaxed": -14.0}}, "400 °C": {"log10_of_D_in_cm²/s": {"r²SCAN": -11.4, "HSE06": -12.2, "DD-PBE0": -12.5, "HISS": -14.1, "HSE06, relaxed": -12.2}, "range_in_decades": 2.6, "log10_of_D_at_the_edge": {"r²SCAN": -11.4, "HSE06": -12.2, "DD-PBE0": -14.0, "HISS": -15.3, "HSE06, relaxed": -12.2}}}, "Arrhenius_fit_of_D": {"activation_energy_eV": {"r²SCAN": 1.33, "HSE06": 1.43, "DD-PBE0": 1.47, "HISS": 1.66, "HSE06, relaxed": 1.42}, "log10_of_D0_in_cm²/s": {"r²SCAN": -1.4, "HSE06": -1.4, "DD-PBE0": -1.4, "HISS": -1.6, "HSE06, relaxed": -1.5}}, "notes": ["The defect was undone at 68 minima of charge +2, and the film gained under 0.05 eV at each."], "run_times": ["rough r²SCAN relaxations of a search, in our DFT code, 211 runs (168 atoms): 60 to 1,697 s each on 4 vCPUs (AMD EPYC, Intel Xeon).", "rough r²SCAN searches for saddles, from guesses or nudged elastic bands, with their descents, in our DFT code, 210 runs (167 atoms): 780 to 4,210 s each on 4 vCPUs (AMD EPYC, Intel Xeon).", "rough r²SCAN nudged elastic bands with twice the images, and their saddles and descents, in our DFT code (167 atoms): 2,572 s on 8 vCPUs (Intel Xeon).", "r²SCAN relaxation and single point, in our DFT code, 4 runs (167 atoms): 12 to 16 s each on one H200.", "single points in HSE06, DD-PBE0, HISS, with the search for lower states, in our DFT code, 9 runs (167 atoms): 755 to 1,970 s each on 16 vCPUs (AMD EPYC, Intel Xeon).", "HSE06 relaxation and single point, in our DFT code, 4 runs (167 atoms): 397 to 644 s each on 16 vCPUs (AMD EPYC, Intel Xeon).", "the whole cell's rough r²SCAN force constants, by finite differences, in our DFT code, 9 runs (167 atoms): 105 to 146 s each on one H200.", "r²SCAN saddle search and single point, in our DFT code, 5 runs (167 atoms): 12 to 14 s each on one H200.", "HSE06 saddle search and single point, in our DFT code, 5 runs (167 atoms): 602 to 1,655 s each on 16 vCPUs (AMD EPYC).", "r²SCAN saddle search and single point, in our DFT code, 3 runs (167 atoms): 195 to 318 s each on 8 vCPUs (AMD EPYC, Intel Xeon).", "single points in HSE06, DD-PBE0, HISS, with the search for lower states, in our DFT code, 3 runs (167 atoms): 42 to 56 s each on one H100.", "HSE06 saddle search and single point, in our DFT code, 3 runs (167 atoms): 28 to 33 s each on one H100.", "the whole cell's rough r²SCAN force constants, by finite differences, in our DFT code (167 atoms): 133 s on one H100.", "the whole cell's rough r²SCAN force constants, by finite differences, in our DFT code, 2 runs (167 atoms): 8,635 to 21,061 s each on 4 vCPUs (AMD EPYC, Intel Xeon).", "the molecule O₂ in each method, in our DFT code (2 atoms): 256 s on 8 vCPUs (AMD EPYC)."]}